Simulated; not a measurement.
{"series": "Diffusion of Zn in place of Si, with one Si vacancy, along grain boundaries of NiSi (MnP type)", "what_changes": "the boundary", "about": "These values are gathered from the members' own records, and the series may have further members that aren't given here. A pair of members is compared in the methods that have both. The methods disagree on it if two put it in opposite orders, each by more than any stated margin, and it's otherwise too close to tell if one is within that margin. Signs are counted likewise. A percentage is null where the mean size is within the margin. Agreement between methods doesn't show that they're right.", "quantities": [{"quantity": "migration barrier in the easiest direction, in eV", "methods_and_checks": ["r²SCAN forms and saddles in the DFT code, from a learned potential's search, with the other methods as single points on those structures, scaled to their own lattices. They're at 0 K, with one defect in a small periodic cell. Each migration barrier counts from the lowest state in its own cell, so a boundary that binds the mover can have a higher one than the crystal and still carry more. A migration barrier leaves out the cost of forming the defect. Antisites weren't sought beside a guest, while one of the host's own defects stands for any small group that was found with that atom less or more. Too few measurements could be compared to pass or fail our migration barriers in conducting compounds. The mean error of r²SCAN was 1.56 eV for 3 loosely measured activation energies of guests in films of TiN (205% of their size, with all of ours too high). Such measurements disagree widely, and a film may have open gaps between its grains."], "members": [{"member": "(011) twin boundary", "r²SCAN": 1.41, "PBEsol": 1.39, "RPBE": 1.29}, {"member": "(101) twin boundary", "r²SCAN": 1.2, "PBEsol": 1.21, "RPBE": 1.13}, {"member": "(110) twin boundary", "r²SCAN": 1.71, "PBEsol": 1.78, "RPBE": 1.58}], "agreement": {"margin": 0.05, "all methods": {"on_each_member's_sign": {"agree": 3, "disagree": 0}, "on_each_pair's_order": {"agree": 3, "disagree": 0}}, "PBEsol against r²SCAN": {"on_each_member's_sign": {"agree": 3, "disagree": 0}, "on_each_pair's_order": {"agree": 3, "disagree": 0}, "mean_difference": 0.02, "mean_absolute_difference_as_percent_of_the_mean_size": 2.3, "mean_absolute_difference_in_changes_between_members_as_percent_of_their_mean_size": 17.6}, "RPBE against r²SCAN": {"on_each_member's_sign": {"agree": 3, "disagree": 0}, "on_each_pair's_order": {"agree": 3, "disagree": 0}, "mean_difference": -0.107, "mean_absolute_difference_as_percent_of_the_mean_size": 7.4, "mean_absolute_difference_in_changes_between_members_as_percent_of_their_mean_size": 11.8}}}, {"quantity": "segregation energy of the lowest state, in eV (negative where it's bound)", "methods_and_checks": ["r²SCAN forms and saddles in the DFT code, from a learned potential's search, with the other methods as single points on those structures, scaled to their own lattices. They're at 0 K, with one defect in a small periodic cell. Each migration barrier counts from the lowest state in its own cell, so a boundary that binds the mover can have a higher one than the crystal and still carry more. A migration barrier leaves out the cost of forming the defect. Antisites weren't sought beside a guest, while one of the host's own defects stands for any small group that was found with that atom less or more. Too few measurements could be compared to pass or fail our migration barriers in conducting compounds. The mean error of r²SCAN was 1.56 eV for 3 loosely measured activation energies of guests in films of TiN (205% of their size, with all of ours too high). Such measurements disagree widely, and a film may have open gaps between its grains. "], "members": [{"member": "(011) twin boundary", "r²SCAN": -0.3, "PBEsol": -0.34, "RPBE": -0.28}, {"member": "(101) twin boundary", "r²SCAN": 0.06, "PBEsol": 0.13, "RPBE": 0.03}, {"member": "(110) twin boundary", "r²SCAN": -0.91, "PBEsol": -0.97, "RPBE": -0.86}], "agreement": {"margin": 0.05, "all methods": {"on_each_member's_sign": {"agree": 2, "disagree": 0, "too_close_to_tell": 1}, "on_each_pair's_order": {"agree": 3, "disagree": 0}}, "PBEsol against r²SCAN": {"on_each_member's_sign": {"agree": 3, "disagree": 0}, "on_each_pair's_order": {"agree": 3, "disagree": 0}, "mean_difference": -0.01, "mean_absolute_difference_as_percent_of_the_mean_size": 13.4, "mean_absolute_difference_in_changes_between_members_as_percent_of_their_mean_size": 13.4}, "RPBE against r²SCAN": {"on_each_member's_sign": {"agree": 2, "disagree": 0, "too_close_to_tell": 1}, "on_each_pair's_order": {"agree": 3, "disagree": 0}, "mean_difference": 0.0133, "mean_absolute_difference_as_percent_of_the_mean_size": 7.9, "mean_absolute_difference_in_changes_between_members_as_percent_of_their_mean_size": 8.2}}}, {"quantity": "migration barrier in the easiest direction less the perfect crystal's, in eV", "methods_and_checks": ["r²SCAN forms and saddles in the DFT code, from a learned potential's search, with the other methods as single points on those structures, scaled to their own lattices. They're at 0 K, with one defect in a small periodic cell. Each migration barrier counts from the lowest state in its own cell, so a boundary that binds the mover can have a higher one than the crystal and still carry more. A migration barrier leaves out the cost of forming the defect. Antisites weren't sought beside a guest, while one of the host's own defects stands for any small group that was found with that atom less or more. Too few measurements could be compared to pass or fail our migration barriers in conducting compounds. The mean error of r²SCAN was 1.56 eV for 3 loosely measured activation energies of guests in films of TiN (205% of their size, with all of ours too high). Such measurements disagree widely, and a film may have open gaps between its grains."], "members": [{"member": "(011) twin boundary", "r²SCAN": 0.04, "PBEsol": -0.04, "RPBE": 0.02}, {"member": "(101) twin boundary", "r²SCAN": -0.17, "PBEsol": -0.23, "RPBE": -0.14}, {"member": "(110) twin boundary", "r²SCAN": 0.34, "PBEsol": 0.35, "RPBE": 0.32}], "agreement": {"margin": 0.05, "all methods": {"on_each_member's_sign": {"agree": 2, "disagree": 0, "too_close_to_tell": 1}, "on_each_pair's_order": {"agree": 3, "disagree": 0}}, "PBEsol against r²SCAN": {"on_each_member's_sign": {"agree": 2, "disagree": 0, "too_close_to_tell": 1}, "on_each_pair's_order": {"agree": 3, "disagree": 0}, "mean_difference": -0.0433, "mean_absolute_difference_as_percent_of_the_mean_size": 27.3, "mean_absolute_difference_in_changes_between_members_as_percent_of_their_mean_size": 17.6}, "RPBE against r²SCAN": {"on_each_member's_sign": {"agree": 2, "disagree": 0, "too_close_to_tell": 1}, "on_each_pair's_order": {"agree": 3, "disagree": 0}, "mean_difference": -0.00333, "mean_absolute_difference_as_percent_of_the_mean_size": 12.7, "mean_absolute_difference_in_changes_between_members_as_percent_of_their_mean_size": 9.8}}}, {"quantity": "activation energy of that mover's dilute flux in the easiest direction less the perfect crystal's, in eV (with the segregation energy counted)", "methods_and_checks": ["r²SCAN forms and saddles in the DFT code, from a learned potential's search, with the other methods as single points on those structures, scaled to their own lattices. They're at 0 K, with one defect in a small periodic cell. Each migration barrier counts from the lowest state in its own cell, so a boundary that binds the mover can have a higher one than the crystal and still carry more. A migration barrier leaves out the cost of forming the defect. Antisites weren't sought beside a guest, while one of the host's own defects stands for any small group that was found with that atom less or more. Too few measurements could be compared to pass or fail our migration barriers in conducting compounds. The mean error of r²SCAN was 1.56 eV for 3 loosely measured activation energies of guests in films of TiN (205% of their size, with all of ours too high). Such measurements disagree widely, and a film may have open gaps between its grains. "], "members": [{"member": "(011) twin boundary", "r²SCAN": -0.25, "PBEsol": -0.38, "RPBE": -0.26}, {"member": "(101) twin boundary", "r²SCAN": -0.11, "PBEsol": -0.1, "RPBE": -0.11}, {"member": "(110) twin boundary", "r²SCAN": -0.57, "PBEsol": -0.63, "RPBE": -0.55}], "agreement": {"margin": 0.05, "all methods": {"on_each_member's_sign": {"agree": 3, "disagree": 0}, "on_each_pair's_order": {"agree": 3, "disagree": 0}}, "PBEsol against r²SCAN": {"on_each_member's_sign": {"agree": 3, "disagree": 0}, "on_each_pair's_order": {"agree": 3, "disagree": 0}, "mean_difference": -0.06, "mean_absolute_difference_as_percent_of_the_mean_size": 21.5, "mean_absolute_difference_in_changes_between_members_as_percent_of_their_mean_size": 30.4}, "RPBE against r²SCAN": {"on_each_member's_sign": {"agree": 3, "disagree": 0}, "on_each_pair's_order": {"agree": 3, "disagree": 0}, "mean_difference": 0.00333, "mean_absolute_difference_as_percent_of_the_mean_size": 3.2, "mean_absolute_difference_in_changes_between_members_as_percent_of_their_mean_size": 6.5}}}]}